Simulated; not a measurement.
{"formula": "BiOAt", "space_group": "P4/nmm", "property": "orbital make-up of the electronic states", "method": {"name": "r²SCAN+rVV10, with Löwdin's projections of the states", "program": "our DFT code", "known_error": "In our tests on 61 crystals, our DFT code and VASP agreed within 0.05 eV on a centre and 1 point on a share nine times in ten, but another choice of orbitals often changes a share by 10 to 60% of itself, and typically moves a centre by 0.1 eV, or by 0.3 for an early metal's d and 0.7 for a metal's p."}, "notes": ["Our DFT code projects the states on free atoms' orbitals, made orthogonal by Löwdin's method, and our own script averages over energy, so counts and shares are approximate.", "A shell's centre is the mean energy of the middle 80% of its filled states, over all its element's atoms, and its marks are the means around their 10% and 90% points. Its count includes its share of the bonds, so a formally empty shell has one too.", "What a shell has below the lowest energy that is counted, as in the 2s bands of N, O and F, is left out, so its count can be short.", "Energies are from the valence-band top, and states are counted down to −12 eV, or −17 for Bi 6s. A shell may have gaps between its marks, so its centre is a mean and needn't be a level. Weight in a distant band can pull a mark far out, and the centre too.", "The shares of the highest filled and the lowest empty state are means over any states that are degenerate with them. Those within 0.3 eV can differ, since a flatter band nearby can outweigh that state.", "The rest of the states lies in shells that aren't named, such as most elements' outer s, or in no orbital, as between the atoms.", "These states are calculated without spin–orbit coupling, which would split At 6p and Bi 6p, and could mix or swap the make-up of the band edges.", "The remaining notes are on the crystal's structure and ground state.", "Nearly all the compounds of At from which the hull is built are copies of like elements' compounds, so a missing competing phase is likelier than usual.", "Spin–orbit coupling, left out unless a result names it, is strong in At. In our r²SCAN tests it raised four astatides' formation energies by 0.2 eV per At atom, lowered KAtF₄'s by as much, and narrowed the astatides' gaps by up to 0.9 eV.", "The ground state's two gaps alone don't show whether spin–orbit coupling has inverted the bands.", "The gap in r²SCAN+rVV10 is typically 20 to 30% too narrow, by our tests.", "With spin–orbit coupling a gap in r²SCAN+rVV10 is usually too narrow, unless the bands are inverted, so it needn't be nearer the real one than the gap without."], "structure": {"origin_choice": 2, "cell": {"a": 4.024, "c": 9.531}, "sites": [["Bi", "2c", 0.25, 0.25, 0.1265], ["O", "2a", 0.75, 0.25, 0], ["At", "2c", 0.25, 0.25, 0.6687]], "relaxed_in": "r²SCAN+rVV10", "starting_structure": "a guess, made by putting other elements into another crystal's structure, with its cell estimated from like compounds, by learned potentials and a fit to DFT's volumes"}, "values": {"filled_shells": {"Bi 6s": {"electrons_per_atom": 1.8, "centre_eV": -9.75, "lower_mark_eV": -11.1, "upper_mark_eV": -2.2}, "Bi 6p": {"electrons_per_atom": 1.6, "centre_eV": -4.21, "lower_mark_eV": -5.8, "upper_mark_eV": -1.7}, "O 2p": {"electrons_per_atom": 5.0, "centre_eV": -3.87, "lower_mark_eV": -7.0, "upper_mark_eV": -1.7}, "At 6p": {"electrons_per_atom": 5.3, "centre_eV": -1.55, "lower_mark_eV": -3.5, "upper_mark_eV": -0.5}}, "shares_within_0.3_eV_of_the_valence_band_top_percent": {"At 6p": 94, "O 2p": 2, "Bi 6p": 2, "the rest": 1}, "shares_within_0.3_eV_of_the_conduction_band_bottom_percent": {"Bi 6p": 76, "At 6p": 6, "O 2p": 2, "the rest": 16}, "shares_of_the_highest_filled_state_percent": {"At 6p": 98, "O 2p": 1, "the rest": 1}, "shares_of_the_lowest_empty_state_percent": {"Bi 6p": 81, "the rest": 18}}, "ground_state": {"method": "r²SCAN+rVV10", "program": "our DFT code", "energy_above_hull_meV_per_atom": 0, "magnetic_order": "none"}, "run_times": {"this_property": ["Our DFT code, r²SCAN+rVV10 single point with density of states (6 atoms, 108 k-points, 1,176-point k-mesh for the density of states): 11 s on 16 vCPUs (Intel Xeon)."]}}